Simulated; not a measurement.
{"material": "R3c BiFeO₃(11-20) on Pnma SrSnO₃(001)", "family": "junctions of semiconductors and insulators", "design": {"substrate": "SrSnO3", "film": "BiFeO3", "fit": 1}, "method": "One abrupt interface between two stoichiometric slabs in vacuum, at 0 K, with the film strained to the substrate. Indices are on the axes of each space group's standard setting. Each crystal was relaxed beforehand in r²SCAN+rVV10 in VASP. The learned potential PET-MAD ranked its faces and endings, and with D3 chose the arrangement, and but for magnetic metals and some other magnets set the film's thinning and inner displacements and each slab's far face, which DFT holds as they are. r²SCAN+rVV10 in our DFT code (PAW, 480 eV, dipole correction) relaxed up to 6 Å on each side of the interface, and the same atoms of each slab alone, for up to three pairs of endings. The values are those of the pair with the highest work of separation less the cost of its two cuts, which is the potential's less what the bare slabs gain in DFT. Band edges are those of the unstrained bulk crystals in HSE06, plus any spin–orbit shift from r²SCAN in VASP, lined up by the atoms' potentials in each slab's middle, and followed to the interface along any field there.", "check_against_measurements": {"summary": "The valence offsets were compared with published measurements on 103 pairs, whatever face was measured, and the conduction offsets on 40, many of them derived from measured gaps. They were 0.91 and 0.93 eV off (root mean square). Half of the valence offsets were within 0.38 eV, but 19 missed by over 1 eV, and the worst by 3.9 eV. Sorted afterwards, those with a face that is said to be made neutral by a partly filled plane, or with a warning of a field, did no better than predicting no change, and those with a gap of over 6 eV were about 1.2 eV off. The work and the dipole are unchecked. About a fifth of the library was added after this comparison: most of its magnets, ordered alloys and semimetals, every crystal of over 24 atoms, and those with Pr, Nd or a noble gas.", "properties": {"valence offset": {"bar": "missed, with a mean error in a change of 0.92 eV, against a bar of 0.35 and 1.76 for predicting no change", "least_change_taken_as_resolved": "0.95 eV"}, "conduction offset": {"bar": "missed, with a mean error in a change of 0.70 eV, against a bar of 0.35 and 1.42 for predicting no change", "least_change_taken_as_resolved": "0.95 eV"}}}, "known_limit": "Our DFT code often warns that a k-mesh, which is shifted off Γ, lacks the crystal's symmetry. For 107 bulk crystals with that warning, the HSE06 gaps were within 0.1 eV of VASP's. Its effect on the slabs is untested.", "warnings": ["HSE06 can miss a magnet's gap by over 1 eV. It makes those of iron(III)'s and chromium(III)'s oxides too wide, and those of manganese(II)'s compounds too narrow.", "Nothing tests how far the two crystals would react in time, or whether this interface could be grown. Other faces, endings or oxygen contents can give very different values."], "caution": "Some of these results are doubtful; see the notes after them.", "substrate": {"formula": "SrSnO3", "space_group": "Pnma", "lattice_lengths_A": [5.719, 8.081, 5.718], "face": "(001)", "cells_in_the_ending": 1, "outer_planes_before_relaxing": "O, O at 0.4 Å, O at 1.2 Å, Sr₂Sn₂ at 1.6 Å (the cut goes through a plane of O₂, and leaves it partly filled, with O)", "on_the_relaxed_bare_face": "each element's outermost atom lies at a depth of 0.0 Å for O, 0.9 Å for Sr and 1.2 Å for Sn", "hse06_gap_eV": 3.57, "r2scan_rvv10_gap_without_spin_orbit_coupling_eV": 2.65, "spin_orbit_coupling_included": true, "bare_ionisation_energy_eV": 7.94, "bare_electron_affinity_eV": 4.37}, "film": {"formula": "BiFeO3", "space_group": "R3c", "lattice_lengths_A": [5.558, 5.558, 13.717], "face": "(11-20)", "cells_in_the_ending": 1, "outer_planes_before_relaxing": "O₂, O at 0.9 Å, Bi₂Fe₂ at 1.3 Å, O at 1.7 Å (the cut goes through a plane of O₃, and leaves it partly filled, with O₂)", "on_the_relaxed_bare_face": "each element's outermost atom lies at a depth of 0.0 Å for O, 0.7 Å for Bi and 1.1 Å for Fe", "space_group_note": "The group is that without the spins. The cell was relaxed in a magnetic order of lower symmetry.", "note": "The lattice lengths are the unstrained crystal's, and the bare levels the strained film's.", "hse06_gap_eV": 3.38, "r2scan_rvv10_gap_without_spin_orbit_coupling_eV": 1.89, "spin_orbit_coupling_included": false, "bare_ionisation_energy_eV": 6.65, "bare_electron_affinity_eV": 3.27}, "fit": "1 cell of BiFeO₃(11-20) on 1 of SrSnO₃(001), with [1-10-1] along [100], in 46.2 Å² and 140 atoms; the film is strained by +2.8% and +2.1% in the plane and −1.8% along its normal", "values": {"valence_offset_eV": 0.93, "conduction_offset_eV": 0.74, "work_of_separation_J_per_m2": 2.88, "shortest_distance_across_A": 1.9, "interface_dipole_eV": -0.36, "alignment": "staggered (type II), with the lower conduction edge in SrSnO₃ and the higher valence edge in BiFeO₃"}, "standard_errors": {"work_of_separation_J_per_m2": 0.05, "valence_offset_eV": 0.08, "conduction_offset_eV": 0.08, "interface_dipole_eV": 0.42}, "definitions": {"valence_offset_eV": "The film's valence edge less the substrate's.", "conduction_offset_eV": "The film's conduction edge less the substrate's.", "work_of_separation_J_per_m2": "The energy to part the interface into two relaxed slabs, with the film still strained.", "shortest_distance_across_A": "The shortest distance between an atom of the substrate and one of the film.", "interface_dipole_eV": "How far joining raises the film's levels against the substrate's, from where a common vacuum level puts them.", "standard_errors": "Rough allowances for tied endings, a field in a slab, charge in r²SCAN's bands or a semimetal's gap on the k-mesh. They aren't statistical, and leave out the method's own error."}, "search": ["the learned potential PET-MAD, with D3's dispersion, relaxed 126 placings of 6 pairs of endings, and has a work of separation of 2.70 J/m² for this one", "SrSnO₃ ends, before relaxing and in one cell of its face, in O, O at 0.4 Å, O at 1.2 Å, Sr₂Sn₂ at 1.6 Å (the cut goes through a plane of O₂, and leaves it partly filled, with O)", "BiFeO₃ ends, before relaxing and in one cell of its face, in O₂, O at 0.9 Å, Bi₂Fe₂ at 1.3 Å, O at 1.7 Å (the cut goes through a plane of O₃, and leaves it partly filled, with O₂)", "the potential has no spin, and was given Ga in place of Fe"], "other_endings": ["in the same DFT with SrSnO₃ ending in O₂, O at 0.9 Å, Sr₂Sn₂ at 1.2 Å, O at 1.6 Å and BiFeO₃ ending in O, O at 0.4 Å, O at 1.1 Å, Bi₂Fe₂ at 1.5 Å (the cut goes through a plane of O₃, and leaves it partly filled, with O), which ranks 0.04 J/m² behind: valence offset +0.77 eV, conduction offset +0.58 eV, dipole +0.47 eV and work of separation 2.78 J/m², with a bare ionisation energy of 7.52 eV for SrSnO₃, a bare ionisation energy of 7.22 eV for BiFeO₃ and Fe–O nearest across (its joined cell's furthest atom, of O, moved 0.23 Å)", "in the same DFT with BiFeO₃ ending in O, O at 0.4 Å, O at 1.3 Å, Bi₂Fe₂ at 1.7 Å (the cut goes through a plane of O₂, and leaves it partly filled, with O), which ranks 0.14 J/m² behind: valence offset +1.06 eV, conduction offset +0.87 eV, dipole −0.18 eV and work of separation 2.85 J/m², with a bare ionisation energy of 6.70 eV for BiFeO₃ and Fe–O nearest across (its joined cell's furthest atom, of O, moved 2.69 Å; less sure, for a rearranged joined cell and a rearranged bare slab)", "another pair of endings ties with the first, in this ranking or in the potential's alone, so its values could have come first"], "bonding": "shortest distance across 1.90 Å (Fe–O, the film's atom first); contacts within 1.17 times their covalent radii and 0.7 Å of both atoms' shortest: Fe–O 4.3 per nm² at 1.90–2.09 Å, O–Sn 4.3 per nm² at 2.05–2.06 Å, Bi–O 4.3 per nm² at 2.24–2.47 Å, O–Sr 4.3 per nm² at 2.53–2.61 Å", "magnetism": ["bulk BiFeO₃ is antiferromagnetic, with 4.0 µB on Fe, which came lowest from 6 collinear starts in VASP's r²SCAN before it was relaxed, by 89 meV for each magnetic atom; longer and non-collinear orders weren't tried, and the real crystal's may differ", "in our DFT code's spheres, which differ from VASP's, its magnetic atoms nearest the interface have 3.7 to 3.8 µB on Fe, against 3.5 to 3.6 µB on Fe at the bare face; inside the slab they have 3.7 to 3.8 µB on Fe", "BiFeO₃'s cells are counted as magnetic ones, and its slab's moments needn't cancel", "BiFeO₃'s edges leave out spin–orbit coupling", "with spins started as in the bulk, the joined cell has 0.0 µB, and its parts 0.0"], "moments_of_the_structures_atoms_bohr_magnetons": [-0.0, -0.0, 0.0, 0.0, 0.0, 0.0, 0.0, 0.0, 0.0, 0.0, 0.0, 0.0, 0.0, 0.0, 0.0, -0.0, 0.0, 0.0, -0.0, 0.0, 0.0, 0.0, -0.0, -0.0, 0.0, 0.0, 0.0, 0.0, -0.0, 0.0, 0.0, 0.0, 0.0, -0.0, 0.0, -0.0, -0.0, 0.0, -0.0, 0.0, -0.0, 0.0, 0.0, 0.0, 0.0, -0.0, -0.0, 0.0, -0.0, 0.0, -0.0, 0.0, 0.0, 0.0, 0.0, -0.0, -0.0, -0.0, -0.01, 0.0, -0.0, 0.0, 0.0, -0.0, 0.01, -0.01, -0.0, 0.0, -0.17, 0.06, -0.19, 0.21, -0.15, -0.0, -0.0, 3.43, -3.43, -0.02, 0.12, 0.09, 0.03, -0.07, -0.1, -0.0, -0.0, 3.68, -3.71, 0.09, 0.09, 0.05, -0.06, -0.06, -0.08, -0.0, 0.0, 3.74, -3.73, 0.08, 0.07, 0.07, -0.06, -0.08, -0.08, -0.0, 0.0, 3.73, -3.73, 0.08, 0.08, 0.06, -0.06, -0.07, -0.08, -0.0, 0.0, 3.74, -3.75, 0.08, 0.08, 0.06, -0.06, -0.07, -0.08, -0.0, 0.0, 3.73, -3.74, 0.08, 0.08, 0.08, -0.08, -0.08, -0.05, -0.0, 0.0, 3.76, -3.74, 0.06, -0.05, 0.16], "structure": {"cell_A": [[5.719, 0.0, 0.0], [0.0, 8.081, 0.0], [0.0, 0.0, 51.84]], "symbols": "O O O Sr Sn Sn Sr O O O O O O Sr Sn Sn Sr O O O O O O Sr Sn Sn Sr O O O O O O Sr Sn Sn Sr O O O O O O Sr Sn Sn Sr O O O O O O Sr Sn Sn Sr O O O O O O Sr Sn Sn Sr O O O O O O Bi Bi Fe Fe O O O O O O Bi Bi Fe Fe O O O O O O Bi Bi Fe Fe O O O O O O Bi Bi Fe Fe O O O O O O Bi Bi Fe Fe O O O O O O Bi Bi Fe Fe O O O O O O Bi Bi Fe Fe O O O", "substrate_atoms": 70, "positions_from_the_learned_potential_A": [[3.88, 4.15, 6.69], [1.74, 7.95, 6.79], [0.17, 2.07, 7.46], [2.86, 6.08, 7.78], [5.44, 4.01, 7.88], [0.16, 0.06, 7.92], [2.77, 2.09, 7.59], [5.6, 6.06, 8.13], [4.07, 0.27, 8.9], [4.22, 3.53, 9.36], [1.15, 0.19, 9.66], [1.37, 3.89, 9.19], [2.86, 6.06, 10.31], [5.65, 2.05, 10.73], [2.85, 4.03, 10.71], [2.88, 0.01, 10.69], [0.14, 6.07, 10.74], [2.81, 2.01, 11.12], [4.47, 7.8, 11.95], [4.47, 4.32, 11.95], [1.62, 7.8, 12.33], [1.62, 4.32, 12.33], [0.07, 2.02, 13.19], [3.01, 6.06, 13.54], [0.0, 4.04, 13.57], [0.0, 0.0, 13.57], [2.71, 2.02, 13.6], [5.65, 6.06, 13.95], [4.1, 0.28, 14.81], [4.1, 3.76, 14.81], [1.24, 0.28, 15.19], [1.24, 3.76, 15.19], [2.79, 6.06, 16.05], [5.57, 2.02, 16.4], [2.86, 4.04, 16.43], [2.86, 0.0, 16.43], [0.15, 6.06, 16.46], [2.93, 2.02, 16.81], [4.47, 7.8, 17.67], [4.47, 4.32, 17.67], [1.62, 7.8, 18.05], [1.62, 4.32, 18.05], [0.07, 2.02, 18.91], [3.01, 6.06, 19.26], [0.0, 4.04, 19.29], [0.0, 0.0, 19.29], [2.71, 2.02, 19.32], [5.65, 6.06, 19.67], [4.1, 0.28, 20.53], [4.1, 3.76, 20.53], [1.24, 0.28, 20.91], [1.24, 3.75, 20.9], [2.77, 6.06, 21.76], [5.57, 2.01, 22.09], [2.85, 4.04, 22.14], [2.86, 8.08, 22.14], [0.15, 6.05, 22.16], [2.96, 2.02, 22.53], [4.48, 7.76, 23.37], [4.42, 4.36, 23.45], [1.61, 7.83, 23.78], [1.57, 4.34, 23.7], [0.02, 2.01, 24.61], [2.98, 6.08, 24.98], [0.01, 4.03, 24.98], [5.68, 0.01, 24.99], [2.82, 2.03, 25.02], [0.04, 6.05, 25.41], [3.98, 0.14, 26.16], [1.45, 3.65, 26.43], [5.08, 7.89, 45.12], [2.36, 3.08, 45.15], [2.06, 0.12, 45.06], [0.82, 1.74, 44.49], [0.6, 6.5, 44.04], [2.99, 4.07, 43.83], [3.53, 7.76, 44.22], [2.96, 5.97, 43.86], [1.05, 0.09, 42.83], [4.45, 3.49, 42.86], [1.66, 3.7, 42.5], [3.98, 0.07, 42.44], [5.41, 5.96, 41.74], [3.25, 6.34, 41.33], [3.21, 2.31, 41.33], [5.69, 0.15, 41.29], [0.09, 4.04, 41.46], [5.5, 2.01, 40.95], [3.86, 4.18, 40.26], [1.4, 7.68, 40.08], [4.32, 7.7, 39.88], [1.03, 4.08, 39.76], [2.58, 1.95, 38.99], [0.33, 2.29, 38.65], [0.33, 6.33, 38.63], [2.86, 4.09, 38.62], [2.86, 0.05, 38.66], [2.58, 5.99, 38.28], [1.03, 0.04, 37.52], [4.32, 3.66, 37.39], [1.46, 3.66, 37.15], [3.89, 0.04, 37.03], [5.44, 5.99, 36.26], [3.19, 6.33, 35.92], [3.19, 2.29, 35.9], [5.72, 0.05, 35.89], [5.72, 4.09, 35.93], [5.44, 1.95, 35.55], [3.89, 4.08, 34.79], [1.46, 7.7, 34.66], [4.32, 7.7, 34.42], [1.03, 4.08, 34.3], [2.58, 1.95, 33.53], [0.33, 2.29, 33.19], [0.33, 6.33, 33.17], [2.86, 4.09, 33.16], [2.86, 0.05, 33.2], [2.58, 5.99, 32.82], [1.03, 0.04, 32.06], [4.31, 3.66, 31.94], [1.45, 3.64, 31.74], [3.89, 0.04, 31.59], [5.44, 6.01, 30.8], [3.17, 6.35, 30.45], [3.19, 2.29, 30.45], [5.7, 0.04, 30.46], [5.7, 4.12, 30.53], [5.46, 1.94, 30.19], [3.95, 4.05, 29.32], [1.45, 7.7, 29.27], [4.3, 7.71, 29.02], [1.07, 4.1, 28.97], [2.6, 1.95, 28.11], [0.37, 2.29, 27.87], [0.42, 6.28, 27.82], [2.93, 4.1, 27.7], [2.93, 0.04, 27.73], [2.59, 6.0, 27.5], [1.18, 0.12, 26.67], [4.25, 3.76, 26.38]], "relaxed_positions_A": [[3.88, 4.15, 6.69], [1.74, 7.95, 6.79], [0.17, 2.07, 7.46], [2.86, 6.08, 7.78], [5.44, 4.01, 7.88], [0.16, 0.06, 7.92], [2.77, 2.09, 7.59], [5.6, 6.06, 8.13], [4.07, 0.27, 8.9], [4.22, 3.53, 9.36], [1.15, 0.19, 9.66], [1.37, 3.89, 9.19], [2.86, 6.06, 10.31], [5.65, 2.05, 10.73], [2.85, 4.03, 10.71], [2.88, 0.01, 10.69], [0.14, 6.07, 10.74], [2.81, 2.01, 11.12], [4.47, 7.8, 11.95], [4.47, 4.32, 11.95], [1.62, 7.8, 12.33], [1.62, 4.32, 12.33], [0.07, 2.02, 13.19], [3.01, 6.06, 13.54], [0.0, 4.04, 13.57], [0.0, 0.0, 13.57], [2.71, 2.02, 13.6], [5.65, 6.06, 13.95], [4.1, 0.28, 14.81], [4.1, 3.76, 14.81], [1.24, 0.28, 15.19], [1.24, 3.76, 15.19], [2.79, 6.06, 16.05], [5.57, 2.02, 16.4], [2.86, 4.04, 16.43], [2.86, 0.0, 16.43], [0.15, 6.06, 16.46], [2.93, 2.02, 16.81], [4.47, 7.8, 17.67], [4.47, 4.32, 17.67], [1.62, 7.8, 18.05], [1.62, 4.32, 18.05], [0.07, 2.02, 18.91], [3.01, 6.06, 19.26], [0.0, 4.04, 19.29], [0.0, 0.0, 19.29], [2.71, 2.02, 19.32], [5.65, 6.06, 19.67], [4.1, 0.28, 20.53], [4.1, 3.76, 20.53], [1.24, 0.29, 20.9], [1.25, 3.74, 20.88], [2.76, 6.06, 21.74], [5.57, 2.01, 22.09], [2.85, 4.04, 22.13], [2.85, 8.07, 22.15], [0.15, 6.05, 22.16], [2.95, 2.02, 22.52], [4.47, 7.74, 23.36], [4.42, 4.36, 23.42], [1.61, 7.82, 23.77], [1.56, 4.33, 23.68], [-0.04, 2.0, 24.58], [2.97, 6.05, 24.99], [-0.01, 4.02, 24.97], [5.68, 0.0, 24.98], [2.82, 2.02, 25.03], [0.04, 6.04, 25.4], [3.98, 0.13, 26.14], [1.4, 3.62, 26.39], [5.1, 7.9, 45.2], [2.37, 3.09, 45.23], [2.08, 0.13, 45.14], [0.84, 1.75, 44.56], [0.62, 6.52, 44.12], [3.01, 4.09, 43.9], [3.54, 7.78, 44.29], [2.98, 5.99, 43.94], [1.07, 0.11, 42.91], [4.47, 3.5, 42.94], [1.68, 3.71, 42.58], [4.0, 0.08, 42.52], [5.43, 5.97, 41.81], [3.26, 6.35, 41.4], [3.23, 2.32, 41.41], [5.71, 0.17, 41.37], [0.11, 4.06, 41.54], [5.52, 2.02, 41.03], [3.88, 4.19, 40.34], [1.42, 7.7, 40.16], [4.34, 7.71, 39.96], [1.05, 4.1, 39.83], [2.6, 1.97, 39.07], [0.35, 2.3, 38.72], [0.35, 6.34, 38.71], [2.88, 4.11, 38.69], [2.88, 0.06, 38.73], [2.6, 6.01, 38.36], [1.05, 0.05, 37.59], [4.34, 3.67, 37.47], [1.48, 3.67, 37.23], [3.91, 0.06, 37.1], [5.46, 6.01, 36.34], [3.21, 6.34, 35.99], [3.21, 2.3, 35.98], [5.74, 0.07, 35.96], [5.74, 4.11, 36.0], [5.46, 1.97, 35.63], [3.91, 4.09, 34.86], [1.48, 7.71, 34.74], [4.34, 7.71, 34.5], [1.05, 4.1, 34.37], [2.6, 1.97, 33.61], [0.35, 2.3, 33.26], [0.35, 6.34, 33.25], [2.88, 4.11, 33.23], [2.88, 0.06, 33.27], [2.6, 6.01, 32.9], [1.05, 0.05, 32.14], [4.32, 3.64, 32.01], [1.47, 3.63, 31.77], [3.9, 0.07, 31.62], [5.45, 6.01, 30.88], [3.2, 6.37, 30.51], [3.23, 2.31, 30.51], [5.73, 0.05, 30.51], [5.74, 4.11, 30.56], [5.47, 1.96, 30.22], [3.98, 4.08, 29.36], [1.46, 7.69, 29.29], [4.32, 7.69, 29.03], [1.1, 4.13, 28.96], [2.59, 1.96, 28.12], [0.4, 2.27, 27.89], [0.42, 6.3, 27.83], [2.92, 4.09, 27.74], [2.96, 0.02, 27.74], [2.58, 6.02, 27.49], [1.12, 0.16, 26.67], [4.19, 3.81, 26.33]], "largest_force_eV_per_A": 0.072}, "notes_on_the_results": {"warnings": ["SrSnO₃'s bare levels, and so the dipole, are those of its partly filled plane, and may be far from a real surface's. So may the line-up, where the crystals hardly bond.", "BiFeO₃'s bare levels, and so the dipole, are those of its partly filled plane, and may be far from a real surface's. So may the line-up, where the crystals hardly bond.", "Alone, the slab of BiFeO₃ has rearranged, moving an atom of O by 2.2 Å. Its bare levels are that slab's, and the work is measured against it."]}, "run_times": ["structure search with the learned potential PET-MAD and D3 (140 atoms): 1,312 s on 16 vCPUs (AMD EPYC).", "r²SCAN+rVV10 potentials and edges of a bulk crystal in our DFT code, 2 runs (10 to 20 atoms): 15 to 40 s each on 16 vCPUs (AMD EPYC).", "HSE06 band edges of a bulk crystal in our DFT code (20 atoms): 12 s on 60 vCPUs (AMD EPYC).", "HSE06 band edges of a bulk crystal in our DFT code (10 atoms): 28 s on 16 vCPUs (AMD EPYC).", "r²SCAN+rVV10 relaxation of a slab in our DFT code, 8 runs (70 to 140 atoms): 46 to 1,181 s each on 16 vCPUs (AMD EPYC, Intel Xeon).", "r²SCAN+rVV10 single point of a slab in our DFT code, 3 runs (140 atoms): 300 to 342 s each on 60 vCPUs (Intel Xeon).", "r²SCAN+rVV10 single point of a slab in our DFT code, 5 runs (70 atoms): 42 to 88 s each on 16 vCPUs (AMD EPYC)."]}